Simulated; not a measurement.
{"formula": "La2Ni3As", "space_group": "Fmmm", "property": "Bader charges", "method": {"name": "r²SCAN, with Bader's analysis of the density", "program": "our DFT code", "known_error": "In our tests on over 100 crystals, our DFT code's and VASP's mean charges of an element differed by 0.01 e in the median, and by about 0.3 e at most, in perchlorates, where our DFT code's match a calculation with all the electrons."}, "notes": ["A Bader charge is not an oxidation state: in a salt it's usually smaller, and in an alloy it also counts how the atoms share the space.", "Our own script averages the atoms' charges, and gives any maximum of the density on a bond between two like atoms of a non-metal or metalloid to those atoms.", "Electrons between the atoms, as in an electride, count as an atom's unless the density has a maximum there."], "values": {"mean_charges_e": {"La": 1.49, "Ni": -0.63, "As": -1.1}, "mean_basin_volumes_Å3": {"La": 21.7, "Ni": 17.8, "As": 23.2}}, "structure": {"cell": {"a": 8.198, "b": 8.239, "c": 14.211}, "sites": [["La", "8f", 0.25, 0.25, 0.25], ["La", "8g", 0.2398, 0, 0], ["Ni", "8i", 0, 0, 0.1659], ["Ni", "16m", 0, 0.2508, 0.4172], ["As", "8i", 0, 0, 0.3335]], "relaxed_in": "r²SCAN", "starting_structure": "a guess, made by putting other elements into a known structure and scaling its cell"}, "ground_state": {"method": "r²SCAN", "program": "our DFT code", "energy_above_hull_meV_per_atom": 145, "magnetic_order": "none"}, "run_times": {"this_property": ["Our DFT code, r²SCAN single point with Bader charges (12 atoms, 400 k-points): 27 s on 16 vCPUs (Intel Xeon)."]}}